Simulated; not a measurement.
{"material": "Cmc2₁ MoP₂(111) on P2₁/c As₂S₃(010)", "family": "metals on semiconductors and insulators", "design": {"substrate": "As2S3", "film": "MoP2", "fit": 1}, "method": "One abrupt interface between two stoichiometric slabs in vacuum, at 0 K, with the film strained to the substrate. Indices are on the axes of each space group's standard setting. Each crystal was relaxed beforehand in r²SCAN+rVV10 in VASP. The learned potential PET-MAD ranked its faces and endings, and with D3 chose the arrangement, and but for magnetic metals and some other magnets set the film's thinning and inner displacements and each slab's far face, which DFT holds as they are. r²SCAN+rVV10 in our DFT code (PAW, 480 eV, dipole correction) relaxed up to 6 Å on each side of the interface, and the same atoms of each slab alone, for up to three pairs of endings. The values are those of the pair with the highest work of separation less the cost of its two cuts, which is the potential's less what the bare slabs gain in DFT. Band edges are those of the unstrained bulk crystals in HSE06, plus any spin–orbit shift from r²SCAN in VASP, lined up by the atoms' potentials in each slab's middle, and followed to the interface along any field there.", "check_against_measurements": {"summary": "The barriers were compared with published measurements on 249 pairs, whatever face was measured and with a pair's two barriers related by its measured gap, and were 0.45 eV off for electrons and 0.53 for holes (root mean square), with the largest misses on wide gaps. Their differences between two substrates under one metal beat predicting none, though for electrons only narrowly without the gaps of over 5 eV, but those between two metals on one substrate didn't: they were 0.44 eV off against 0.38, though 70% of those measured at 0.2 eV or more had the right sign. The works were compared with those of 62 pairs, mostly from liquid drops on ceramics or glass and then raised by 28% (the median by which the solid metals' calculated surface energies exceed their liquids' measured surface tensions), and were 0.76 J/m² too high on average, most of all on nitrides, SiC and diamond, and their differences were worse than predicting none (1.04 against 0.54 J/m²). The dipole is unchecked. Where two metals' barriers were calculated to differ by 0.65 eV or more, the measured difference was typically a third of that, so a ranking of metals is the calculation's, and may not hold in real contacts. The 25 electron barriers that were calculated at 0.6 eV or less, with 1.5 eV or more for holes, were 0.5 eV too low on average. About a fifth of the library was added after this comparison: most of its magnets, ordered alloys and semimetals, every crystal of over 24 atoms, and those with Pr, Nd or a noble gas. Eleven electron barriers with those metals, seven of them Cr's, were then 0.77 eV off, or 0.43 without Cr on BN, which was 2.2 eV too low. Three more were stopped unfinished.", "properties": {"electron barrier": {"bar": "missed, with an error in a change of substrate of 0.63 eV, against a bar of 0.40 and 1.31 for predicting no change", "least_change_taken_as_resolved": "0.65 eV"}, "hole barrier": {"bar": "missed, with an error in a change of substrate of 0.80 eV, against a bar of 0.40 and 1.71 for predicting no change", "least_change_taken_as_resolved": "0.8 eV"}}, "failed": {"a barrier's change between two metals on one substrate": "an error of 0.44 eV, against a bar of 0.40 and 0.38 for predicting no change", "work of separation": "an error in a change of 1.04 J/m², against a bar of 0.45 and 0.54 for predicting no change"}}, "known_limit": "Against measurements of liquid metals on crystals with a gap, this method's works of separation did worse than predicting no change. They are those of ideal, clean faces, and can be many times the measured ones, above all on diamond, SiC and nitrides.", "warnings": ["Nothing tests how far the two crystals would react in time, or whether this interface could be grown. Other faces, endings or oxygen contents can give very different values."], "caution": "Some of these results are doubtful; see the notes after them.", "substrate": {"formula": "As2S3", "space_group": "P2_1/c", "lattice_lengths_A": [4.258, 9.609, 12.206], "face": "(010)", "cells_in_the_ending": 1, "outer_planes_before_relaxing": "S₂, As₂S at 0.9 Å, As₂S at 2.0 Å, S₂ at 2.7 Å", "on_the_relaxed_bare_face": "each element's outermost atom lies at a depth of 0.0 Å for S and 0.7 Å for As", "hse06_gap_eV": 2.7, "r2scan_rvv10_gap_without_spin_orbit_coupling_eV": 2.06, "spin_orbit_coupling_included": true, "bare_ionisation_energy_eV": 6.29, "bare_electron_affinity_eV": 3.59}, "film": {"formula": "MoP2", "space_group": "Cmc2_1", "lattice_lengths_A": [3.156, 11.183, 4.99], "face": "(111)", "cells_in_the_ending": 1, "outer_planes_before_relaxing": "MoP₂, P at 0.5 Å, Mo at 1.0 Å, P at 1.4 Å", "on_the_relaxed_bare_face": "each element's outermost atom lies at a depth of 0.0 Å for P and 0.4 Å for Mo", "note": "The lattice lengths are the unstrained crystal's, and the bare levels the strained film's.", "bare_work_function_eV": 4.83}, "fit": "3 cells of MoP₂(111) on 2 of As₂S₃(010), with [3-1-2] along [100], in 97.7 Å² and 170 atoms; the film is strained by −0.1% and −4.0% in the plane and +0.9% along its normal", "values": {"electron_barrier_eV": 1.22, "hole_barrier_eV": 1.48, "work_of_separation_J_per_m2": 0.76, "shortest_distance_across_A": 2.43, "interface_dipole_eV": 0.02}, "standard_errors": {}, "definitions": {"electron_barrier_eV": "The substrate's conduction edge less the Fermi level.", "hole_barrier_eV": "The Fermi level less the substrate's valence edge.", "work_of_separation_J_per_m2": "The energy to part the interface into two relaxed slabs, with the film still strained.", "shortest_distance_across_A": "The shortest distance between an atom of the substrate and one of the film.", "interface_dipole_eV": "How far joining raises the film's levels against the substrate's, from where a common vacuum level puts them."}, "search": ["the learned potential PET-MAD, with D3's dispersion, relaxed 32 placings, and has a work of separation of 0.78 J/m² for this one", "As₂S₃ ends, before relaxing and in one cell of its face, in S₂, As₂S at 0.9 Å, As₂S at 2.0 Å, S₂ at 2.7 Å", "MoP₂ ends, before relaxing and in one cell of its face, in MoP₂, P at 0.5 Å, Mo at 1.0 Å, P at 1.4 Å"], "other_endings": [], "bonding": "shortest distance across 2.43 Å (P–As, the film's atom first); contacts within 1.17 times their covalent radii and 0.7 Å of both atoms' shortest: P–As 1.0 per nm² at 2.43 Å, Mo–S 4.1 per nm² at 2.47–2.57 Å", "structure": {"cell_A": [[-8.516, 0.0, 0.0], [-4.169, -11.472, 0.0], [0.0, 0.0, 44.8]], "symbols": "S S As As S S As As S S S S As As S S As As S S S S As As S S As As S S S S As As S S As As S S S S As As S S As As S S S S As As S S As As S S S S As As S S As As S S S S As As S S As As S S P Mo P P Mo P P Mo P P Mo P P Mo P P Mo P P Mo P P Mo P P Mo P P Mo P P Mo P P Mo P P Mo P P Mo P P Mo P P Mo P P Mo P P Mo P P Mo P P Mo P P Mo P P Mo P P Mo P P Mo P P Mo P P Mo P P Mo P P Mo P P Mo P P Mo P", "substrate_atoms": 80, "positions_from_the_learned_potential_A": [[-8.32, -1.75, 6.82], [-8.27, -6.82, 6.92], [-6.83, -0.16, 7.5], [-6.76, -8.39, 7.6], [-5.96, -4.3, 7.82], [-8.05, -10.03, 8.54], [-4.68, -2.65, 8.8], [-4.66, -5.86, 8.86], [-6.2, -1.09, 9.45], [-6.14, -7.47, 9.57], [-6.4, -3.99, 11.63], [-6.35, -10.33, 11.81], [-7.88, -5.58, 12.36], [-7.86, -8.78, 12.48], [-4.5, -1.4, 12.63], [-6.59, -7.14, 13.46], [-5.77, -3.04, 13.61], [-5.7, -11.32, 13.73], [-4.26, -4.6, 14.28], [-4.23, -9.72, 14.46], [-8.46, -1.75, 16.43], [-8.42, -6.88, 16.61], [-6.98, -0.15, 17.16], [-6.91, -8.43, 17.29], [-6.1, -4.33, 17.43], [-8.18, -10.07, 18.27], [-4.83, -2.69, 18.41], [-4.81, -5.89, 18.53], [-6.34, -1.14, 19.08], [-6.28, -7.48, 19.26], [-6.2, -4.2, 21.23], [-5.83, -10.2, 21.59], [-7.85, -5.7, 21.74], [-7.69, -8.96, 21.94], [-4.62, -1.6, 22.18], [-6.69, -7.22, 22.97], [-5.8, -3.26, 23.24], [-1.76, -0.32, 23.2], [-4.12, -4.7, 24.08], [-4.24, -11.42, 24.85], [-4.06, -1.75, 6.82], [-4.01, -6.82, 6.92], [-2.57, -0.16, 7.5], [-11.02, -8.39, 7.6], [-1.7, -4.3, 7.82], [-3.79, -10.03, 8.54], [-8.94, -2.65, 8.8], [-8.91, -5.86, 8.86], [-1.94, -1.09, 9.45], [-10.4, -7.47, 9.57], [-2.14, -3.99, 11.63], [-10.61, -10.33, 11.81], [-3.62, -5.58, 12.36], [-3.6, -8.78, 12.48], [-8.76, -1.4, 12.63], [-10.84, -7.14, 13.46], [-1.51, -3.04, 13.61], [-9.96, -11.32, 13.73], [-8.52, -4.6, 14.28], [-8.49, -9.72, 14.46], [-4.2, -1.75, 16.43], [-4.16, -6.88, 16.61], [-2.72, -0.15, 17.16], [-11.17, -8.43, 17.29], [-1.84, -4.33, 17.43], [-3.93, -10.07, 18.27], [-9.09, -2.69, 18.41], [-9.07, -5.89, 18.53], [-2.08, -1.14, 19.08], [-10.54, -7.48, 19.26], [-2.37, -4.29, 21.16], [-10.96, -10.28, 21.99], [-3.6, -5.93, 22.1], [-3.39, -8.84, 23.52], [-8.86, -1.67, 22.02], [-10.5, -7.13, 23.11], [-1.59, -3.25, 23.07], [-5.72, -0.07, 23.5], [-8.52, -4.73, 23.65], [-8.22, -10.0, 23.96], [-9.38, -3.01, 37.98], [-2.34, -1.36, 37.32], [-4.65, -1.84, 37.02], [-7.4, -10.58, 36.94], [-2.31, -4.41, 36.6], [-0.46, -0.14, 36.5], [-2.3, -2.33, 35.25], [-4.0, -0.61, 34.9], [-1.96, -5.12, 34.35], [-9.05, -2.26, 34.08], [-3.94, -3.74, 34.07], [-6.26, -11.02, 33.84], [-3.95, -1.71, 32.69], [-9.84, -3.8, 32.31], [-7.86, -0.63, 31.72], [-2.19, -1.62, 31.49], [-5.51, -10.76, 31.47], [-7.94, -2.71, 31.22], [-5.56, -1.06, 30.1], [-2.95, -3.16, 29.7], [-5.14, -11.47, 29.11], [-3.81, -0.96, 28.9], [-7.11, -10.1, 28.89], [-1.05, -2.09, 28.62], [-2.91, -4.22, 27.37], [-4.55, -2.45, 27.18], [-6.76, -10.83, 26.57], [-9.55, -4.1, 26.36], [-8.8, -1.84, 26.4], [-2.67, -1.49, 26.11], [-5.09, -6.83, 37.98], [-6.57, -5.18, 37.32], [-8.88, -5.67, 37.02], [-7.46, -2.94, 36.94], [-6.54, -8.23, 36.6], [-4.69, -3.97, 36.5], [-6.53, -6.16, 35.25], [-8.23, -4.44, 34.9], [-6.19, -8.94, 34.35], [-4.76, -6.08, 34.08], [-8.17, -7.57, 34.07], [-6.32, -3.38, 33.84], [-8.18, -5.53, 32.69], [-5.55, -7.62, 32.31], [-3.57, -4.46, 31.72], [-6.42, -5.44, 31.49], [-5.57, -3.11, 31.47], [-3.66, -6.54, 31.22], [-9.8, -4.89, 30.08], [-7.17, -6.98, 29.7], [-5.2, -3.84, 29.13], [-8.03, -4.78, 28.91], [-7.17, -2.46, 28.89], [-5.27, -5.92, 28.6], [-7.13, -8.02, 27.36], [-8.76, -6.26, 27.2], [-6.78, -3.13, 26.44], [-5.27, -7.96, 26.3], [-4.51, -5.73, 26.31], [-6.87, -5.31, 26.18], [-9.32, -10.66, 37.98], [-10.8, -9.0, 37.32], [-4.59, -9.49, 37.02], [-3.17, -6.76, 36.94], [-6.6, -0.59, 36.6], [-8.92, -7.79, 36.5], [-10.76, -9.98, 35.25], [-3.94, -8.26, 34.9], [-6.25, -1.29, 34.35], [-8.99, -9.91, 34.08], [-12.4, -11.39, 34.07], [-10.55, -7.2, 33.84], [-3.89, -9.35, 32.69], [-9.78, -11.45, 32.31], [-7.8, -8.28, 31.72], [-10.65, -9.26, 31.49], [-9.8, -6.93, 31.47], [-7.88, -10.36, 31.22], [-5.48, -8.7, 30.07], [-11.41, -10.8, 29.69], [-9.42, -7.65, 29.13], [-3.74, -8.62, 28.83], [-2.88, -6.3, 28.84], [-9.52, -9.73, 28.61], [-7.13, -0.44, 27.48], [-4.49, -10.18, 27.05], [-10.94, -6.94, 26.36], [-5.3, -0.3, 26.41], [-8.72, -9.53, 26.39], [-11.09, -9.08, 25.84]], "relaxed_positions_A": [[-8.32, -1.75, 6.82], [-8.27, -6.82, 6.92], [-6.83, -0.16, 7.5], [-6.76, -8.39, 7.6], [-5.96, -4.3, 7.82], [-8.05, -10.03, 8.54], [-4.68, -2.65, 8.8], [-4.66, -5.86, 8.86], [-6.2, -1.09, 9.45], [-6.14, -7.47, 9.57], [-6.4, -3.99, 11.63], [-6.35, -10.33, 11.81], [-7.88, -5.58, 12.36], [-7.86, -8.78, 12.48], [-4.5, -1.4, 12.63], [-6.59, -7.14, 13.46], [-5.77, -3.04, 13.61], [-5.7, -11.32, 13.73], [-4.26, -4.6, 14.28], [-4.23, -9.72, 14.46], [-8.46, -1.75, 16.43], [-8.42, -6.88, 16.61], [-6.98, -0.15, 17.16], [-6.91, -8.43, 17.29], [-6.1, -4.33, 17.43], [-8.18, -10.07, 18.27], [-4.83, -2.69, 18.41], [-4.81, -5.89, 18.53], [-6.34, -1.14, 19.08], [-6.28, -7.48, 19.26], [-6.24, -4.21, 21.14], [-5.72, -10.15, 21.58], [-7.85, -5.72, 21.75], [-7.62, -8.95, 21.93], [-4.59, -1.59, 22.08], [-6.66, -7.21, 22.99], [-5.85, -3.2, 23.13], [-1.72, -0.29, 23.14], [-4.24, -4.69, 24.02], [-4.22, -11.42, 24.83], [-4.06, -1.75, 6.82], [-4.01, -6.82, 6.92], [-2.57, -0.16, 7.5], [-11.02, -8.39, 7.6], [-1.7, -4.3, 7.82], [-3.79, -10.03, 8.54], [-8.94, -2.65, 8.8], [-8.91, -5.86, 8.86], [-1.94, -1.09, 9.45], [-10.4, -7.47, 9.57], [-2.14, -3.99, 11.63], [-10.61, -10.33, 11.81], [-3.62, -5.58, 12.36], [-3.6, -8.78, 12.48], [-8.76, -1.4, 12.63], [-10.84, -7.14, 13.46], [-1.51, -3.04, 13.61], [-9.96, -11.32, 13.73], [-8.52, -4.6, 14.28], [-8.49, -9.72, 14.46], [-4.2, -1.75, 16.43], [-4.16, -6.88, 16.61], [-2.72, -0.15, 17.16], [-11.17, -8.43, 17.29], [-1.84, -4.33, 17.43], [-3.93, -10.07, 18.27], [-9.09, -2.69, 18.41], [-9.07, -5.89, 18.53], [-2.08, -1.14, 19.08], [-10.54, -7.48, 19.26], [-2.37, -4.31, 21.09], [-10.94, -10.28, 22.05], [-3.6, -5.94, 22.08], [-3.39, -8.84, 23.6], [-8.83, -1.68, 21.97], [-10.52, -7.09, 23.15], [-1.59, -3.27, 22.97], [-5.62, -0.07, 23.48], [-8.51, -4.71, 23.66], [-8.11, -10.01, 23.95], [-9.38, -3.02, 38.02], [-2.34, -1.36, 37.37], [-4.65, -1.85, 37.07], [-7.4, -10.59, 36.98], [-2.31, -4.42, 36.65], [-0.46, -0.15, 36.54], [-2.3, -2.34, 35.3], [-3.99, -0.62, 34.94], [-1.96, -5.13, 34.4], [-9.05, -2.27, 34.12], [-3.94, -3.75, 34.11], [-6.26, -11.03, 33.89], [-3.95, -1.71, 32.73], [-9.84, -3.81, 32.35], [-7.86, -0.64, 31.77], [-2.19, -1.62, 31.53], [-5.51, -10.76, 31.52], [-7.94, -2.72, 31.26], [-5.55, -1.07, 30.13], [-2.95, -3.18, 29.74], [-5.12, -11.48, 29.15], [-3.79, -0.98, 28.93], [-7.08, -10.12, 28.91], [-1.03, -2.1, 28.66], [-2.94, -4.25, 27.36], [-4.55, -2.51, 27.18], [-6.74, -10.86, 26.59], [-9.54, -4.11, 26.43], [-8.82, -1.85, 26.39], [-2.69, -1.52, 26.09], [-5.09, -6.84, 38.02], [-6.56, -5.19, 37.37], [-8.88, -5.68, 37.07], [-7.46, -2.94, 36.98], [-6.54, -8.24, 36.65], [-4.69, -3.97, 36.54], [-6.53, -6.16, 35.3], [-8.22, -4.44, 34.94], [-6.19, -8.95, 34.4], [-4.76, -6.09, 34.12], [-8.17, -7.57, 34.11], [-6.32, -3.38, 33.89], [-8.17, -5.54, 32.73], [-5.55, -7.63, 32.35], [-3.57, -4.47, 31.77], [-6.42, -5.45, 31.53], [-5.57, -3.12, 31.52], [-3.65, -6.55, 31.26], [-9.79, -4.89, 30.12], [-7.15, -7.0, 29.74], [-5.19, -3.85, 29.17], [-8.01, -4.8, 28.94], [-7.15, -2.47, 28.91], [-5.25, -5.93, 28.62], [-7.15, -8.06, 27.36], [-8.74, -6.3, 27.22], [-6.8, -3.14, 26.43], [-5.26, -7.96, 26.35], [-4.51, -5.74, 26.31], [-6.89, -5.3, 26.19], [-9.32, -10.66, 38.02], [-10.79, -9.01, 37.37], [-4.59, -9.5, 37.07], [-3.17, -6.77, 36.98], [-6.59, -0.59, 36.65], [-8.92, -7.8, 36.54], [-10.76, -9.99, 35.3], [-3.94, -8.27, 34.94], [-6.24, -1.3, 34.4], [-8.99, -9.92, 34.12], [-12.4, -11.4, 34.11], [-10.54, -7.21, 33.89], [-3.89, -9.36, 32.73], [-9.78, -11.45, 32.35], [-7.8, -8.29, 31.77], [-10.65, -9.27, 31.53], [-9.79, -6.94, 31.52], [-7.88, -10.37, 31.26], [-5.48, -8.71, 30.11], [-11.4, -10.81, 29.73], [-9.4, -7.65, 29.17], [-3.73, -8.63, 28.88], [-2.85, -6.3, 28.87], [-9.5, -9.73, 28.65], [-7.19, -0.45, 27.46], [-4.49, -10.19, 27.07], [-10.96, -6.93, 26.38], [-5.29, -0.31, 26.5], [-8.71, -9.59, 26.4], [-11.07, -9.07, 25.87]], "largest_force_eV_per_A": 0.061}, "notes_on_the_results": {"warnings": ["The joined cell has rearranged, moving an atom of S in As₂S₃ by 1.9 Å, and another search could end elsewhere.", "The crystals have begun to react or mix, and the values include that. These atoms have lost at least half of their shortest bonds to their own crystal, and are bonded to the other: 1 S of As₂S₃ (from As to Mo)."]}, "run_times": ["structure search with the learned potential PET-MAD and D3 (170 atoms): 373 s on 16 vCPUs (AMD EPYC).", "r²SCAN+rVV10 potentials and edges of a bulk crystal in our DFT code (20 atoms): 8 s on 16 vCPUs (AMD EPYC).", "HSE06 band edges of a bulk crystal in our DFT code (20 atoms): 20 s on 16 vCPUs (AMD EPYC).", "r²SCAN+rVV10 relaxation of a slab in our DFT code, 3 runs (80 to 170 atoms): 102 to 534 s each on 16 vCPUs (AMD EPYC, Intel Xeon).", "r²SCAN+rVV10 single point of a slab in our DFT code, 3 runs (80 to 170 atoms): 42 to 373 s each on 16 vCPUs (AMD EPYC, Intel Xeon)."]}